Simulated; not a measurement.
{"material": "Pna2₁ ZnSiN₂(010) on Pnma Sr₂Si(100)", "family": "junctions of semiconductors and insulators", "design": {"substrate": "Sr2Si", "film": "ZnSiN2", "fit": 1}, "method": "One abrupt interface between two stoichiometric slabs in vacuum, at 0 K, with the film strained to the substrate. Indices are on the axes of each space group's standard setting. Each crystal was relaxed beforehand in r²SCAN+rVV10 in VASP. The learned potential PET-MAD ranked its faces and endings, and with D3 chose the arrangement, and but for magnetic metals and some other magnets set the film's thinning and inner displacements and each slab's far face, which DFT holds as they are. r²SCAN+rVV10 in our DFT code (PAW, 480 eV, dipole correction) relaxed up to 6 Å on each side of the interface, and the same atoms of each slab alone, for up to three pairs of endings. The values are those of the pair with the highest work of separation less the cost of its two cuts, which is the potential's less what the bare slabs gain in DFT. Band edges are those of the unstrained bulk crystals in HSE06, plus any spin–orbit shift from r²SCAN in VASP, lined up by the atoms' potentials in each slab's middle, and followed to the interface along any field there.", "check_against_measurements": {"summary": "The valence offsets were compared with published measurements on 103 pairs, whatever face was measured, and the conduction offsets on 40, many of them derived from measured gaps. They were 0.91 and 0.93 eV off (root mean square). Half of the valence offsets were within 0.38 eV, but 19 missed by over 1 eV, and the worst by 3.9 eV. Sorted afterwards, those with a face that is said to be made neutral by a partly filled plane, or with a warning of a field, did no better than predicting no change, and those with a gap of over 6 eV were about 1.2 eV off. The work and the dipole are unchecked. About a fifth of the library was added after this comparison: most of its magnets, ordered alloys and semimetals, every crystal of over 24 atoms, and those with Pr, Nd or a noble gas.", "properties": {"valence offset": {"bar": "missed, with a mean error in a change of 0.92 eV, against a bar of 0.35 and 1.76 for predicting no change", "least_change_taken_as_resolved": "0.95 eV"}, "conduction offset": {"bar": "missed, with a mean error in a change of 0.70 eV, against a bar of 0.35 and 1.42 for predicting no change", "least_change_taken_as_resolved": "0.95 eV"}}}, "warnings": ["Nothing tests how far the two crystals would react in time, or whether this interface could be grown. Other faces, endings or oxygen contents can give very different values."], "caution": "Some of these results are doubtful; see the notes after them.", "substrate": {"formula": "Sr2Si", "space_group": "Pnma", "lattice_lengths_A": [8.091, 5.12, 9.56], "face": "(100)", "cells_in_the_ending": 1, "outer_planes_before_relaxing": "Sr, Sr at 1.1 Å, Si₂ at 1.9 Å, Sr at 2.7 Å", "on_the_relaxed_bare_face": "each element's outermost atom lies at a depth of 0.0 Å for Sr and 1.2 Å for Si", "hse06_gap_eV": 0.79, "r2scan_rvv10_gap_without_spin_orbit_coupling_eV": 0.59, "spin_orbit_coupling_included": true, "bare_ionisation_energy_eV": 2.44, "bare_electron_affinity_eV": 1.65}, "film": {"formula": "ZnSiN2", "space_group": "Pna2_1", "lattice_lengths_A": [5.229, 6.244, 5.019], "face": "(010)", "cells_in_the_ending": 1, "outer_planes_before_relaxing": "ZnSiN, N at 0.3 Å, ZnSiN at 1.7 Å, N at 1.9 Å", "on_the_relaxed_bare_face": "each element's outermost atom lies at a depth of 0.0 Å for N, 0.3 Å for Zn and 0.5 Å for Si", "note": "The lattice lengths are the unstrained crystal's, and the bare levels the strained film's.", "hse06_gap_eV": 4.88, "r2scan_rvv10_gap_without_spin_orbit_coupling_eV": 3.86, "spin_orbit_coupling_included": true, "bare_ionisation_energy_eV": 7.12, "bare_electron_affinity_eV": 2.24}, "fit": "2 cells of ZnSiN₂(010) on 1 of Sr₂Si(100), with [100] along [010], in 49.0 Å² and 132 atoms; the film is strained by −2.1% and −4.8% in the plane and +2.8% along its normal", "values": {"valence_offset_eV": -2.06, "conduction_offset_eV": 2.03, "work_of_separation_J_per_m2": 1.79, "shortest_distance_across_A": 2.18, "interface_dipole_eV": 2.63, "alignment": "straddling (type I), with the lower conduction edge in Sr₂Si and the higher valence edge in Sr₂Si"}, "standard_errors": {}, "definitions": {"valence_offset_eV": "The film's valence edge less the substrate's.", "conduction_offset_eV": "The film's conduction edge less the substrate's.", "work_of_separation_J_per_m2": "The energy to part the interface into two relaxed slabs, with the film still strained.", "shortest_distance_across_A": "The shortest distance between an atom of the substrate and one of the film.", "interface_dipole_eV": "How far joining raises the film's levels against the substrate's, from where a common vacuum level puts them."}, "search": ["the learned potential PET-MAD, with D3's dispersion, relaxed 32 placings of 2 pairs of endings, and has a work of separation of 1.81 J/m² for this one", "Sr₂Si ends, before relaxing and in one cell of its face, in Sr, Sr at 1.1 Å, Si₂ at 1.9 Å, Sr at 2.7 Å", "ZnSiN₂ ends, before relaxing and in one cell of its face, in ZnSiN, N at 0.3 Å, ZnSiN at 1.7 Å, N at 1.9 Å"], "other_endings": ["in the same DFT with ZnSiN₂ ending in another arrangement of the same planes, which ranks 0.09 J/m² behind: valence offset −1.99 eV, conduction offset +2.10 eV, dipole +2.70 eV and work of separation 1.56 J/m², with a bare ionisation energy of 7.13 eV for ZnSiN₂ and Zn–Si nearest across (its joined cell's furthest atom, of Zn, moved 1.73 Å; less sure, for a rearranged joined cell)"], "bonding": "shortest distance across 2.18 Å (Zn–Si, the film's atom first); contacts within 1.17 times their covalent radii and 0.7 Å of both atoms' shortest: Zn–Si 4.1 per nm² at 2.18–2.38 Å, N–Sr 16.3 per nm² at 2.49–3.09 Å, Zn–Sr 2.0 per nm² at 2.84 Å, Si–Sr 8.2 per nm² at 3.02–3.17 Å", "structure": {"cell_A": [[5.12, 0.0, 0.0], [0.0, 9.56, 0.0], [0.0, 0.0, 56.0]], "symbols": "Sr Sr Si Si Sr Sr Sr Sr Si Si Sr Sr Sr Sr Si Si Sr Sr Sr Sr Si Si Sr Sr Sr Sr Si Si Sr Sr Sr Sr Si Si Sr Sr N Zn Si N N Si Zn N N Zn Si N N Si Zn N N Zn Si N N Si Zn N N Zn Si N N Si Zn N N Zn Si N N Si Zn N N Zn Si N N Si Zn N N Zn Si N N Si Zn N N Zn Si N N Si Zn N N Zn Si N N Si Zn N N Zn Si N N Si Zn N N Zn Si N N Si Zn N N Zn Si N N Si Zn N", "substrate_atoms": 36, "positions_from_the_learned_potential_A": [[1.28, 7.68, 6.59], [1.28, 3.75, 7.08], [3.84, 5.83, 7.85], [1.28, 0.95, 8.27], [3.84, 8.96, 8.93], [3.85, 3.1, 9.91], [1.29, 6.44, 10.26], [1.28, 0.73, 11.42], [3.84, 8.58, 12.13], [1.28, 3.8, 12.19], [3.84, 5.52, 12.95], [3.84, 1.68, 14.03], [1.28, 7.88, 14.34], [1.28, 4.04, 15.41], [3.84, 5.76, 16.18], [1.28, 0.98, 16.23], [3.84, 8.82, 17.0], [3.84, 3.1, 18.07], [1.28, 6.46, 18.38], [1.28, 0.74, 19.46], [3.84, 8.58, 20.22], [1.28, 3.8, 20.28], [3.84, 5.52, 21.05], [3.84, 1.68, 22.12], [1.28, 7.88, 22.43], [1.28, 4.04, 23.5], [3.84, 5.76, 24.27], [1.28, 0.98, 24.33], [3.84, 8.77, 25.01], [3.85, 3.12, 26.17], [1.25, 6.45, 26.79], [1.23, 0.57, 27.43], [3.87, 8.54, 28.14], [1.33, 3.56, 28.0], [3.51, 5.8, 30.67], [2.97, 1.73, 30.18], [1.23, 8.38, 49.41], [3.0, 7.67, 49.09], [1.54, 0.34, 48.89], [3.08, 0.99, 48.97], [0.5, 1.0, 47.72], [3.96, 0.54, 47.56], [0.6, 7.75, 47.61], [3.85, 8.4, 47.38], [3.33, 1.23, 46.11], [1.43, 0.57, 45.93], [3.21, 2.93, 45.94], [1.54, 8.15, 45.78], [4.1, 8.16, 44.52], [0.65, 2.94, 44.36], [3.97, 0.58, 44.32], [0.75, 1.23, 44.18], [1.29, 8.4, 42.92], [3.18, 7.75, 42.76], [1.39, 0.54, 42.74], [3.05, 0.99, 42.56], [0.49, 0.99, 41.33], [3.95, 0.54, 41.14], [0.62, 7.75, 41.13], [3.85, 8.4, 40.97], [3.31, 1.23, 39.71], [1.41, 0.58, 39.55], [3.2, 2.94, 39.53], [1.54, 8.16, 39.36], [4.1, 8.16, 38.12], [0.64, 2.94, 37.94], [3.97, 0.58, 37.92], [0.75, 1.23, 37.76], [1.3, 8.41, 36.51], [3.19, 7.75, 36.36], [1.39, 0.55, 36.32], [3.06, 0.99, 36.16], [0.49, 0.98, 34.89], [3.94, 0.56, 34.71], [0.63, 7.74, 34.79], [3.88, 8.41, 34.6], [3.25, 1.23, 33.3], [1.39, 0.57, 33.05], [3.17, 2.91, 33.14], [1.61, 8.16, 32.98], [4.19, 8.03, 31.74], [0.39, 2.69, 31.73], [4.9, 9.19, 30.19], [0.7, 1.15, 31.16], [1.23, 3.6, 49.41], [3.0, 2.89, 49.09], [1.54, 5.12, 48.89], [3.08, 5.77, 48.97], [0.5, 5.78, 47.72], [3.96, 5.32, 47.56], [0.6, 2.97, 47.61], [3.85, 3.62, 47.38], [3.33, 6.01, 46.11], [1.43, 5.35, 45.93], [3.21, 7.71, 45.94], [1.54, 3.37, 45.78], [4.1, 3.38, 44.52], [0.65, 7.72, 44.36], [3.97, 5.36, 44.32], [0.75, 6.01, 44.18], [1.29, 3.62, 42.92], [3.18, 2.97, 42.76], [1.39, 5.32, 42.74], [3.05, 5.77, 42.56], [0.49, 5.77, 41.33], [3.95, 5.32, 41.14], [0.62, 2.97, 41.13], [3.85, 3.62, 40.97], [3.31, 6.01, 39.71], [1.41, 5.36, 39.55], [3.2, 7.72, 39.53], [1.54, 3.38, 39.36], [4.1, 3.38, 38.12], [0.64, 7.72, 37.94], [3.97, 5.36, 37.92], [0.75, 6.01, 37.76], [1.28, 3.62, 36.5], [3.17, 2.96, 36.36], [1.4, 5.32, 36.33], [3.05, 5.77, 36.16], [0.49, 5.75, 34.9], [3.94, 5.33, 34.72], [0.57, 2.95, 34.77], [3.8, 3.62, 34.57], [3.29, 6.01, 33.31], [1.44, 5.28, 33.16], [3.27, 7.71, 33.18], [1.48, 3.32, 32.9], [4.0, 3.41, 31.69], [0.61, 7.42, 31.88], [0.96, 4.66, 29.85], [1.01, 5.98, 31.2]], "relaxed_positions_A": [[1.28, 7.68, 6.59], [1.28, 3.75, 7.08], [3.84, 5.83, 7.85], [1.28, 0.95, 8.27], [3.84, 8.96, 8.93], [3.85, 3.1, 9.91], [1.29, 6.44, 10.26], [1.28, 0.73, 11.42], [3.84, 8.58, 12.13], [1.28, 3.8, 12.19], [3.84, 5.52, 12.95], [3.84, 1.68, 14.03], [1.28, 7.88, 14.34], [1.28, 4.04, 15.41], [3.84, 5.76, 16.18], [1.28, 0.98, 16.23], [3.84, 8.82, 17.0], [3.84, 3.1, 18.07], [1.28, 6.46, 18.38], [1.28, 0.74, 19.46], [3.84, 8.58, 20.22], [1.28, 3.8, 20.28], [3.84, 5.52, 21.05], [3.84, 1.68, 22.12], [1.28, 7.88, 22.43], [1.28, 4.04, 23.5], [3.84, 5.76, 24.27], [1.28, 0.98, 24.33], [3.84, 8.76, 25.0], [3.82, 3.12, 26.15], [1.22, 6.43, 26.82], [1.21, 0.53, 27.43], [3.84, 8.5, 28.19], [1.28, 3.52, 28.03], [3.53, 5.78, 30.68], [2.97, 1.72, 30.18], [1.24, 8.37, 49.44], [3.01, 7.66, 49.11], [1.55, 0.33, 48.91], [3.09, 0.98, 48.99], [0.51, 0.99, 47.75], [3.97, 0.53, 47.58], [0.61, 7.74, 47.63], [3.86, 8.39, 47.4], [3.33, 1.22, 46.13], [1.44, 0.56, 45.95], [3.21, 2.92, 45.96], [1.55, 8.14, 45.8], [4.11, 8.15, 44.55], [0.65, 2.93, 44.38], [3.98, 0.57, 44.34], [0.75, 1.22, 44.2], [1.3, 8.39, 42.94], [3.19, 7.74, 42.78], [1.4, 0.54, 42.76], [3.06, 0.98, 42.58], [0.5, 0.98, 41.35], [3.96, 0.54, 41.17], [0.63, 7.74, 41.15], [3.86, 8.39, 40.99], [3.32, 1.22, 39.73], [1.42, 0.57, 39.57], [3.21, 2.93, 39.56], [1.55, 8.15, 39.38], [4.11, 8.15, 38.14], [0.65, 2.93, 37.96], [3.98, 0.57, 37.94], [0.75, 1.22, 37.78], [1.31, 8.4, 36.53], [3.2, 7.74, 36.38], [1.4, 0.55, 36.34], [3.07, 0.98, 36.18], [0.5, 0.97, 34.91], [3.95, 0.55, 34.73], [0.65, 7.74, 34.8], [3.89, 8.4, 34.61], [3.27, 1.22, 33.32], [1.4, 0.56, 33.06], [3.18, 2.9, 33.14], [1.63, 8.15, 33.0], [4.22, 8.03, 31.75], [0.4, 2.7, 31.71], [4.91, 9.21, 30.19], [0.71, 1.14, 31.19], [1.24, 3.59, 49.44], [3.01, 2.88, 49.11], [1.55, 5.11, 48.91], [3.09, 5.76, 48.99], [0.51, 5.77, 47.75], [3.97, 5.31, 47.58], [0.61, 2.96, 47.63], [3.86, 3.61, 47.4], [3.33, 6.0, 46.13], [1.44, 5.34, 45.95], [3.21, 7.7, 45.96], [1.55, 3.36, 45.8], [4.11, 3.37, 44.55], [0.65, 7.71, 44.38], [3.98, 5.35, 44.34], [0.75, 6.0, 44.2], [1.3, 3.61, 42.94], [3.19, 2.96, 42.78], [1.4, 5.32, 42.76], [3.06, 5.76, 42.58], [0.5, 5.76, 41.35], [3.96, 5.32, 41.17], [0.63, 2.96, 41.15], [3.86, 3.61, 40.99], [3.32, 6.0, 39.73], [1.42, 5.35, 39.57], [3.21, 7.71, 39.56], [1.55, 3.37, 39.38], [4.11, 3.37, 38.14], [0.65, 7.71, 37.96], [3.98, 5.35, 37.94], [0.75, 6.0, 37.78], [1.29, 3.62, 36.52], [3.19, 2.95, 36.37], [1.41, 5.32, 36.35], [3.07, 5.76, 36.18], [0.51, 5.75, 34.92], [3.95, 5.32, 34.74], [0.58, 2.94, 34.77], [3.81, 3.62, 34.58], [3.31, 6.01, 33.33], [1.45, 5.26, 33.17], [3.29, 7.7, 33.18], [1.48, 3.3, 32.91], [4.01, 3.39, 31.7], [0.63, 7.42, 31.88], [0.97, 4.65, 29.87], [1.03, 5.96, 31.24]], "largest_force_eV_per_A": 0.061}, "notes_on_the_results": {"warnings": ["The joined cell has rearranged, moving an atom of Sr in Sr₂Si by 1.6 Å and an atom of Zn in ZnSiN₂ by 2.8 Å, and another search could end elsewhere.", "The crystals have begun to react or mix, and the values include that. These atoms have lost at least half of their shortest bonds to their own crystal, and are bonded to the other: 1 Sr of Sr₂Si (from Si to N) and 1 Zn of ZnSiN₂ (from N to Si)."]}, "run_times": ["structure search with the learned potential PET-MAD and D3 (132 atoms): 390 s on 16 vCPUs (AMD EPYC).", "r²SCAN+rVV10 potentials and edges of a bulk crystal in our DFT code, 2 runs (12 to 16 atoms): 5 to 6 s each on 16 vCPUs (AMD EPYC).", "HSE06 band edges of a bulk crystal in our DFT code, 2 runs (12 to 16 atoms): 10 to 12 s each on 16 vCPUs (AMD EPYC, Intel Xeon).", "r²SCAN+rVV10 relaxation of a slab in our DFT code, 5 runs (36 to 132 atoms): 60 to 413 s each on 16 vCPUs (AMD EPYC, Intel Xeon).", "r²SCAN+rVV10 single point of a slab in our DFT code, 5 runs (36 to 132 atoms): 26 to 97 s each on 16 vCPUs (AMD EPYC)."]}